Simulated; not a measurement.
{"formula": "CsMg(NH)(NH2)", "space_group": "Pnma", "property": "band gap", "method": {"name": "HSE06, without phonons or spin–orbit coupling, but for the values that name the coupling", "program": "dft", "known_error": "In our tests on 150 semiconductors to which it gave 1 to 4 eV, HSE06 missed the measured gap by 0.3 eV on average, and was up to about 1 eV too narrow in ionic ones."}, "values": {"band_gap_eV": 3.06, "gap_type": "direct", "valence_top_at": "Γ", "conduction_bottom_at": "Γ", "least_direct_gap_eV": 3.06, "band_gap_with_spin_orbit_eV": 3.06}, "structure": {"cell": {"a": 10.003, "b": 3.761, "c": 10.344}, "sites": [["Cs", "4c", 0.1792, 0.25, 0.1201], ["Mg", "4c", 0.4856, 0.25, 0.8969], ["N", "4c", 0.0643, 0.25, 0.7909], ["N", "4c", 0.1031, 0.25, 0.4352], ["H", "4c", 0.2034, 0.25, 0.4171], ["H", "8d", 0.119, 0.0378, 0.8217]], "relaxed_in": "r²SCAN", "starting_structure": "a guess, made by putting other elements into another crystal's structure, and relaxing or resizing it with learned potentials"}, "ground_state": {"method": "r²SCAN", "program": "dft", "energy_above_hull_meV_per_atom": 0, "band_gap_eV": 2.35, "magnetic_order": "none"}, "notes_on_the_results": {"notes": ["Spin–orbit coupling doesn't change the gap in r²SCAN on this structure, and so is taken not to change HSE06's."]}, "run_times": {"this_property": ["HSE06 single point (28 atoms, 32 k-points): 21 s on 16 vCPUs (Intel Xeon).", "r²SCAN+SOC single point with band energies (28 atoms, 24 k-points, with a search for the band edges over many further k-points): 20 s on 16 vCPUs (Intel Xeon).", "Together these used 11 vCPU-minutes.", "Of these, the runs added for a study of the band edges with spin–orbit coupling (methods run: r²SCAN+SOC) used 5.3 vCPU-minutes.", "A calculation may also rest on runs that weren't added for it."]}}